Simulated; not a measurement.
{"subject": "Diffusion of C along the coincidence interface of Cu(111) with O-terminated α-quartz SiO2(0001)", "series": ["Solutes and the host's own atoms diffusing along the coincidence interface of Cu(111) with O-terminated α-quartz SiO2(0001), in which the moving element changes", "Diffusion of C along interfaces of Cu (fcc), in which the liner or cap changes"], "method": "Plane-wave PAW r²SCAN, at a cutoff of 540 eV, with no spin–orbit coupling, zero-point energy, tunnelling or entropy. The periodic cell has 138 sites and one defect, 8.8 Å from its images. Its size is fixed, as are the atoms at its second interface, 14.3 Å away through the Cu and 10.8 Å on the other side. The perfect crystal's cell has 108 sites, and meshes that are about as dense. A learned potential proposed the defect's forms and the hops between them, some of several atoms at once, from 4.5 Å into the Cu, where heights are negative, to 1.0 Å beyond the interface. The guest wasn't tried on the sites of the SiO2 or inside that, where it may lie lower. An optimiser of ours then relaxed on r²SCAN's forces the forms that might be lowest, and the forms and saddles of the lowest routes, aiming at 0.03 eV/Å, on 6 k-points and with a Gaussian smearing of 0.25 eV. Those runs had no spin. Hops in which atoms pass from site to site in a ring round the cell were left out. Each relaxed hop was traced from end to end, in steps that move no atom by more than about 1 Å, so a short one may have no points but its ends and its top. No frequencies were calculated. Each energy is a single point on 36 k-points, with a search for lower electronic states, extrapolated from a smearing of 0.15 eV. There the program solves a few k-points and interpolates to the rest, and the search's trials take a coarser mesh. The other methods are such single points on r²SCAN's deciding structures, on 36 k-points, scaled to their own volume of Cu: PBEsol (510 eV, lengths × 0.9964) and RPBE (510 eV, lengths × 1.0269). Lengths, charges and moments are r²SCAN's. A route is a chain of hops that carries C on without end, at least partly along the named direction, and its migration barrier is its highest point over that defect's lowest form. Each activation energy counts from the lowest state in its own cell, so where the interface binds the mover it can have a higher one than the crystal and still carry more. An activation energy adds the cost of forming that defect from the lowest state of C in the same cell, with the host's atoms taken from or given to the perfect crystal. C was made to travel only as an interstitial.", "known_errors": "In random cases without a gap, a second search, twice as hard and on another potential, changed the easiest direction's value by 0.03 eV on average (2% of the mean value), and by over 0.1 eV in 4 of 32, and the other direction's by 0.02 eV on average (1% of the mean value), and by over 0.1 eV in 3 of 32. In tests, mostly of metals' grain boundaries, a new search in a cell of about twice the area changed the easiest direction's value by 0.15 eV on average (8% of the mean value), and by over 0.1 eV in 7 of 12, and the other direction's by 0.13 eV on average (6% of the mean value), and by over 0.1 eV in 3 of 11. One ordered boundary or interface at 0 K isn't a real one, which is more disordered and has many routes.", "lab_check": "This sort missed its lab check, of activation energies along wires' interfaces. Differences between liners or caps were off by 0.39 eV, or 128% of their measured size. Real liners and caps are often amorphous, and ours are crystals.", "clean_interface": {"method": "r²SCAN", "surface_cells_of_wire_and_partner": [4, 1], "angle_between_their_shortest_lattice_vectors_deg": 0.0, "wire_strain_percent": 0, "partner_principal_strains_percent": [2.8, 2.8], "wire_thickness_A": 14.3, "partner_thickness_A": 10.9, "wire_atoms_in_a_full_layer": 12, "wire_atoms_added_at_the_interface": 3, "wires_outer_layers": [{"atoms": 3, "spacing_from_the_partners_first_layer_A": 0.12}, {"atoms": 12, "spacing_from_the_partners_first_layer_A": 2.1}], "pairs_across_the_interface": {"Cu-O": {"shortest_A": 1.81, "within_2.38_A": {"pairs_per_nm2": 18.1, "mean_A": 1.93}}, "Cu-Si": {"shortest_A": 2.73, "within_2.92_A": {"pairs_per_nm2": 9.0, "mean_A": 2.76}}}, "work_of_separation_J_m2": 4.25, "parted_face": "The faces keep the interface's own arrangement or number of atoms, so they aren't both perfect.", "work_of_adhesion_against_a_perfect_face_J_m2": 3.77, "work_of_parting_one_layer_within_the_wire_J_m2": 3.17, "bonds_that_the_partners_bare_face_formed_A": {"O-O": [1.61, 1.61, 1.61]}, "found_by": "learned potentials' searches over translations and the number of the wire's atoms, with the lowest forms relaxed in r²SCAN. The orientation and termination were chosen, and the interface was kept sharp."}, "in_the_perfect_crystal": [{"defect": "C on a site", "searched": {"PET-MAD": {"starts": 5, "forms": 1}, "r²SCAN": {"forms": 1}}, "forms": [{"form": "A", "C": {"neighbours_A": {"Cu": [1.89, 1.89, 1.89, 1.89, 2.04]}, "next_atom_beyond_those_A": 2.96, "Voronoi_volume_A3": 9.7, "from_the_nearest_Cu_site_A": 1.55, "Bader_charge_e": -0.88}, "over_the_lowest_form_eV": {"r²SCAN": 0.0}}], "lowest_form_over_the_lowest_state_of_C_here_eV": {"r²SCAN": 1.0, "PBEsol": 1.09, "RPBE": 0.93}}, {"defect": "C as an interstitial", "searched": {"PET-MAD": {"starts": 19, "forms": 1, "paths": 3}, "r²SCAN": {"forms": 1, "paths": 1}}, "forms": [{"form": "A", "C": {"neighbours_A": {"Cu": [1.9, 1.91, 1.91, 1.91, 1.91, 1.91]}, "next_atom_beyond_those_A": 3.13, "Voronoi_volume_A3": 6.9, "Bader_charge_e": -1.01}, "over_the_lowest_form_eV": {"r²SCAN": 0.0}}], "lowest_form_over_the_lowest_state_of_C_here_eV": {"r²SCAN": 0.0, "PBEsol": 0.0, "RPBE": 0.0}, "main_hops": [{"hop": 1, "between_forms": ["A", "A"], "atoms_that_move_A": [["C", 2.53]], "C_at_the_top": {"neighbours_A": {"Cu": [1.78, 1.78, 2.07, 2.07, 2.08, 2.08]}, "next_atom_beyond_those_A": 2.88, "Voronoi_volume_A3": 7.6, "Bader_charge_e": -0.94}, "top_over_its_two_ends_eV": {"r²SCAN": [1.16, 1.16]}, "top_over_the_lowest_form_eV": {"r²SCAN": 1.16}}], "lowest_route_in_any_direction": {"hops_in_a_repeat": 1, "repeat_A": 2.53, "highest_hop": 1, "migration_barrier_eV": {"r²SCAN": 1.16, "PBEsol": 1.2, "RPBE": 1.06}}}], "at_the_interface": [{"defect": "C on a site", "searched": {"PET-MAD": {"starts": 25, "forms": 10}, "r²SCAN": {"forms": 1}}, "forms": [{"form": "A", "C": {"height_A": 0.6, "neighbours_A": {"O": [1.32, 1.33]}, "next_atom_beyond_those_A": 1.95, "Voronoi_volume_A3": 8.8, "from_the_nearest_Cu_site_A": 0.45, "Bader_charge_e": 1.16}, "host_atoms_well_off_their_sites": 1, "over_the_lowest_form_eV": {"r²SCAN": 0.0}}], "lowest_form_over_the_lowest_state_of_C_here_eV": {"r²SCAN": 0.0, "PBEsol": 0.0, "RPBE": 0.0}}, {"defect": "C as an interstitial", "searched": {"PET-MAD": {"starts": 138, "forms": 19, "paths": 122}, "r²SCAN": {"forms": 6, "paths": 5, "further_tops_looked_at": 5}}, "forms": [{"form": "A", "C": {"height_A": -2.05, "neighbours_A": {"Cu": [1.85, 1.91, 1.91, 1.92, 1.93, 2.16]}, "next_atom_beyond_those_A": 2.89, "Voronoi_volume_A3": 7.5, "Bader_charge_e": -0.99}, "over_the_lowest_form_eV": {"r²SCAN": 0.0}}, {"form": "B", "C": {"height_A": -2.01, "neighbours_A": {"Cu": [1.81, 1.9, 2.03, 2.03, 2.06, 2.07]}, "next_atom_beyond_those_A": 2.77, "Voronoi_volume_A3": 7.9, "Bader_charge_e": -0.99}, "atoms_between_sites": ["C", "Cu", "O"], "host_atoms_well_off_their_sites": 1, "over_the_lowest_form_eV": {"r²SCAN": 0.16}}, {"form": "C", "C": {"height_A": -2.13, "neighbours_A": {"Cu": [1.89, 1.9, 1.9, 1.93, 1.97, 1.98]}, "next_atom_beyond_those_A": 2.88, "Voronoi_volume_A3": 7.2, "Bader_charge_e": -0.98}, "over_the_lowest_form_eV": {"r²SCAN": 0.33}}], "lowest_form_over_the_lowest_state_of_C_here_eV": {"r²SCAN": 0.25, "PBEsol": 0.61, "RPBE": 0.48}, "main_hops": [{"hop": 1, "between_forms": ["B", "C"], "atoms_that_move_A": [["C", 1.32]], "C_at_the_top": {"height_A": -2.07, "neighbours_A": {"Cu": [1.85, 1.92, 1.92, 1.92, 2.03, 2.27]}, "next_atom_beyond_those_A": 2.67, "Voronoi_volume_A3": 7.7, "Bader_charge_e": -0.96}, "top_over_its_two_ends_eV": {"r²SCAN": [0.2, 0.03]}, "top_over_the_lowest_form_eV": {"r²SCAN": 0.36}}, {"hop": 2, "between_forms": ["A", "C"], "atoms_that_move_A": [["C", 2.27]], "C_at_the_top": {"height_A": -2.06, "neighbours_A": {"Cu": [1.86, 1.9, 1.94, 1.99, 1.99]}, "next_atom_beyond_those_A": 2.4, "Voronoi_volume_A3": 7.9, "Bader_charge_e": -0.94}, "top_over_its_two_ends_eV": {"r²SCAN": [0.37, 0.04]}, "top_over_the_lowest_form_eV": {"r²SCAN": 0.37}}, {"hop": 3, "between_forms": ["A", "B"], "atoms_that_move_A": [["C", 2.94], ["O", 0.88], ["Cu", 0.86], ["O", 0.85], ["O", 0.82]], "C_at_the_top": {"height_A": -2.06, "neighbours_A": {"Cu": [1.8, 1.88, 2.01, 2.12, 2.16, 2.3, 2.33]}, "next_atom_beyond_those_A": 2.8, "Voronoi_volume_A3": 8.1, "Bader_charge_e": -0.94}, "top_over_its_two_ends_eV": {"r²SCAN": [0.4, 0.25]}, "top_over_the_lowest_form_eV": {"r²SCAN": 0.4}}], "lowest_route_along_[-101]": {"hops_in_a_repeat": 3, "repeat_A": {"[-101]": 2.53, "[1-21]": 4.38}, "highest_hop": 3, "migration_barrier_eV": {"r²SCAN": 0.4, "PBEsol": 0.41, "RPBE": 0.42}}, "lowest_route_along_[1-21]": {"hops_in_a_repeat": 3, "repeat_A": {"[-101]": 2.53, "[1-21]": 4.38}, "highest_hop": 3, "migration_barrier_eV": {"r²SCAN": 0.4, "PBEsol": 0.41, "RPBE": 0.42}}}], "result": {"in the perfect crystal": {"carried_in_r²SCAN_by": "C as an interstitial", "activation_energy_eV": {"r²SCAN": 1.16, "PBEsol": 1.2, "RPBE": 1.06}}, "along [-101]": {"carried_in_r²SCAN_by": "C as an interstitial", "activation_energy_eV": {"r²SCAN": 0.65, "PBEsol": 1.01, "RPBE": 0.9}}, "along [1-21]": {"carried_in_r²SCAN_by": "C as an interstitial", "activation_energy_eV": {"r²SCAN": 0.65, "PBEsol": 1.01, "RPBE": 0.9}}, "segregation_energy_eV_negative_if_bound": {"r²SCAN": -0.64, "PBEsol": -0.95, "RPBE": -0.75}, "easiest_top_over_the_lowest_state_in_the_perfect_crystal_eV": {"r²SCAN": 0.01, "PBEsol": 0.07, "RPBE": 0.15}, "easiest_direction_less_the_perfect_crystal_eV": {"r²SCAN": -0.51, "PBEsol": -0.19, "RPBE": -0.16}, "agreement": "The methods agree on the sign. In r²SCAN, PBEsol and RPBE the activation energy is lower along the interface. They span 0.35 eV, or 69% of the largest.", "with_the_segregation_energy_counted": {"about": "That difference plus the segregation energy is the change in the activation energy of the flux of C, while it's dilute and in equilibrium with the perfect crystal. A strongly bound one soon fills its sites, and then gains less.", "easiest_direction_less_the_perfect_crystal_eV": {"r²SCAN": -1.15, "PBEsol": -1.13, "RPBE": -0.91}, "agreement": "The methods agree on the sign. In r²SCAN, PBEsol and RPBE that flux has a lower activation energy along the interface. They span 0.24 eV, or 21% of the largest."}, "log10_rates": {"about": "The common logarithm of (kT/h) exp(−E/kT), per second, with that activation energy as E. The prefactor is assumed, and entropies and correlation are left out, so it may be off by a few powers of ten.", "at_100_C": {"easiest direction": {"r²SCAN": 4.1, "PBEsol": -0.8, "RPBE": 0.7, "spread": 4.9}, "perfect crystal": {"r²SCAN": -2.8, "PBEsol": -3.3, "RPBE": -1.4, "spread": 1.9}}, "at_400_C": {"easiest direction": {"r²SCAN": 8.3, "PBEsol": 5.6, "RPBE": 6.4, "spread": 2.7}, "perfect crystal": {"r²SCAN": 4.5, "PBEsol": 4.2, "RPBE": 5.2, "spread": 1.0}}}}, "structures": {"of": "C as an interstitial, at the interface, relaxed in r²SCAN", "cell_A": [[7.585, 4.3792, 0.0], [-7.585, 4.3792, 0.0], [0.9284, 1.6236, 25.1475]], "interface_at_z_A": 12.57, "symbols": "Cu Cu Cu Cu Cu Cu Cu Cu Cu Cu Cu Cu Si Si Si O O O O O O Cu Cu Cu Cu Cu Cu Cu Cu Cu Cu Cu Cu Cu Cu Cu Cu Cu Cu Cu Cu Cu Cu Cu Cu Cu Cu Cu Cu Cu Cu Cu Cu Cu Cu Cu Cu Cu Cu Cu Cu Cu Cu Cu Cu Cu Cu Cu Cu Cu Cu Cu Cu Cu Cu Cu Cu Cu Cu Cu Cu Cu Cu Cu Cu Cu Cu Cu Cu Cu Cu Cu Cu O O O O O O Si Si Si O O O O O O Si Si Si O O O O O O Si Si Si O O O O O O Si Si Si O O O O O O Cu Cu Cu C", "lowest_form_A": [[5.28, -0.58, 23.81], [3.96, 1.52, 24.16], [1.36, 1.56, 24.25], [7.8, -0.66, 24.17], [6.41, 1.56, 24.25], [2.75, 3.8, 23.81], [1.43, 5.9, 24.16], [7.81, 3.8, 23.81], [5.28, 3.72, 24.17], [3.88, 5.94, 24.25], [2.75, 8.1, 24.17], [6.49, 5.9, 24.16], [4.91, 5.27, 21.64], [2.38, 0.89, 21.64], [7.44, 0.89, 21.64], [4.43, 3.96, 22.44], [1.9, 8.34, 22.44], [6.96, -0.42, 22.44], [2.57, 2.06, 22.78], [7.63, 2.06, 22.78], [5.1, 6.44, 22.78], [5.52, -2.96, 1.0], [4.25, -0.8, 0.98], [1.75, -0.79, 1.07], [0.5, 1.44, 1.01], [6.8, -0.79, 1.07], [3.0, 1.42, 1.0], [1.73, 3.58, 0.99], [0.47, 5.8, 1.0], [5.56, 1.44, 1.02], [4.28, 3.59, 1.07], [3.03, 5.82, 1.02], [6.78, 3.58, 0.98], [6.78, 5.08, 3.06], [5.51, -1.49, 3.07], [3.0, 7.27, 3.1], [1.73, 0.71, 3.07], [0.48, 2.89, 3.1], [4.26, 0.7, 3.06], [2.99, 2.89, 3.08], [1.73, 5.08, 3.07], [6.79, 0.7, 3.08], [5.53, 2.89, 3.1], [4.26, 5.09, 3.08], [0.45, 7.27, 3.08], [0.45, 8.75, 5.13], [6.77, -2.2, 5.12], [4.24, 6.56, 5.15], [2.97, 0.0, 5.14], [1.72, 2.19, 5.15], [5.5, -0.01, 5.12], [4.24, 2.18, 5.14], [2.98, 4.37, 5.14], [0.46, 4.38, 5.14], [6.78, 2.17, 5.15], [5.51, 4.37, 5.14], [1.71, 6.56, 5.14], [1.69, 8.04, 7.19], [0.44, 1.47, 7.17], [5.5, 5.85, 7.18], [4.22, -0.7, 7.18], [2.97, 1.48, 7.22], [6.76, -0.72, 7.16], [5.49, 1.46, 7.19], [4.23, 3.65, 7.2], [1.72, 3.66, 7.22], [0.46, 5.84, 7.24], [6.77, 3.63, 7.2], [2.96, 5.84, 7.2], [2.91, 7.33, 9.22], [1.67, 0.75, 9.23], [6.8, 5.1, 9.23], [5.48, -1.37, 9.21], [4.22, 0.77, 9.31], [0.43, 2.95, 9.21], [6.74, 0.74, 9.24], [5.46, 2.9, 9.24], [2.97, 2.95, 9.35], [1.71, 5.14, 9.35], [0.45, 7.31, 9.34], [4.2, 5.12, 9.25], [4.03, 6.58, 11.26], [2.82, 0.03, 11.21], [0.34, 8.77, 11.43], [6.66, -2.13, 11.99], [5.41, -0.01, 11.4], [1.59, 2.18, 11.23], [0.34, 4.37, 11.24], [6.68, 2.13, 11.23], [4.14, 2.16, 11.52], [2.85, 4.35, 11.44], [1.59, 6.59, 11.54], [5.37, 4.28, 11.27], [2.68, 4.23, 13.43], [7.58, 4.28, 13.41], [5.08, -0.23, 13.38], [4.55, 2.31, 13.58], [1.95, 6.74, 13.62], [7.14, -1.92, 13.85], [4.99, 1.0, 14.43], [2.46, 5.45, 14.46], [7.52, 5.43, 14.55], [3.88, 5.79, 15.18], [1.39, 1.26, 15.22], [6.43, 1.31, 15.12], [3.92, 0.62, 15.6], [1.36, 5.01, 15.58], [6.4, 5.02, 15.64], [4.95, 5.33, 16.31], [2.5, 0.88, 16.33], [7.51, 0.92, 16.27], [4.45, 3.96, 16.99], [2.03, 8.27, 17.05], [7.02, -0.43, 17.0], [2.61, 2.1, 17.37], [7.64, 2.15, 17.3], [5.1, 6.53, 17.37], [3.51, 3.23, 18.08], [0.98, 7.6, 18.08], [6.04, -1.13, 18.08], [2.53, 4.33, 18.75], [7.62, 4.35, 18.71], [5.09, -0.01, 18.73], [4.46, 2.53, 19.18], [1.86, 6.85, 19.2], [6.97, -1.87, 19.18], [4.93, 1.14, 19.86], [2.38, 5.48, 19.87], [7.45, 5.5, 19.85], [3.82, 5.75, 20.54], [1.3, 1.37, 20.54], [6.37, 1.39, 20.54], [3.82, 0.66, 20.92], [1.3, 4.99, 20.95], [6.34, 5.02, 20.92], [6.07, 3.28, 13.36], [3.46, 7.71, 13.34], [1.1, 3.31, 13.38], [5.7, 6.01, 10.53]], "top_of_the_easiest_route_A": [[5.28, -0.58, 23.81], [3.96, 1.52, 24.16], [1.36, 1.56, 24.25], [7.8, -0.66, 24.17], [6.41, 1.56, 24.25], [2.75, 3.8, 23.81], [1.43, 5.9, 24.16], [7.81, 3.8, 23.81], [5.28, 3.72, 24.17], [3.88, 5.94, 24.25], [2.75, 8.1, 24.17], [6.49, 5.9, 24.16], [4.91, 5.27, 21.64], [2.38, 0.89, 21.64], [7.44, 0.89, 21.64], [4.43, 3.96, 22.44], [1.9, 8.34, 22.44], [6.96, -0.42, 22.44], [2.57, 2.06, 22.78], [7.63, 2.06, 22.78], [5.1, 6.44, 22.78], [5.51, -2.95, 1.0], [4.24, -0.79, 0.98], [1.73, -0.78, 1.07], [0.48, 1.45, 1.01], [6.79, -0.78, 1.07], [2.98, 1.43, 0.99], [1.71, 3.59, 0.99], [0.45, 5.81, 1.0], [5.54, 1.45, 1.02], [4.26, 3.6, 1.07], [3.02, 5.82, 1.02], [6.77, 3.59, 0.99], [6.75, 5.1, 3.06], [5.48, -1.46, 3.06], [2.97, 7.29, 3.09], [1.69, 0.73, 3.07], [0.45, 2.92, 3.09], [4.22, 0.72, 3.05], [2.95, 2.91, 3.08], [1.71, 5.11, 3.06], [6.76, 0.73, 3.07], [5.5, 2.91, 3.1], [4.24, 5.1, 3.08], [0.43, 7.29, 3.08], [0.39, 8.78, 5.14], [6.72, -2.17, 5.11], [4.2, 6.59, 5.12], [2.91, 0.04, 5.11], [1.67, 2.22, 5.15], [5.46, 0.03, 5.1], [4.19, 2.2, 5.14], [2.94, 4.4, 5.14], [0.43, 4.42, 5.13], [6.74, 2.21, 5.17], [5.47, 4.39, 5.15], [1.68, 6.6, 5.14], [1.63, 8.08, 7.2], [0.37, 1.5, 7.19], [5.44, 5.86, 7.17], [4.13, -0.66, 7.12], [2.89, 1.52, 7.22], [6.72, -0.66, 7.11], [5.44, 1.5, 7.2], [4.18, 3.67, 7.2], [1.67, 3.71, 7.23], [0.41, 5.9, 7.24], [6.71, 3.7, 7.26], [2.92, 5.88, 7.19], [2.87, 7.34, 9.23], [1.6, 0.78, 9.26], [6.67, 5.26, 9.39], [5.33, -1.32, 9.04], [4.16, 0.84, 9.28], [0.36, 3.0, 9.19], [6.69, 0.82, 9.23], [5.42, 2.97, 9.28], [2.9, 2.97, 9.34], [1.65, 5.19, 9.35], [0.39, 7.4, 9.35], [4.13, 5.11, 9.23], [4.3, 6.57, 11.13], [2.87, 0.05, 11.2], [0.36, 8.78, 11.48], [6.71, -2.12, 12.23], [5.43, 0.02, 11.32], [1.6, 2.19, 11.27], [0.34, 4.36, 11.26], [6.72, 2.18, 11.25], [4.18, 2.21, 11.51], [2.91, 4.4, 11.42], [1.69, 6.6, 11.49], [5.41, 4.39, 11.28], [2.68, 4.2, 13.4], [7.63, 4.26, 13.45], [5.17, -0.22, 13.37], [4.58, 2.3, 13.58], [2.06, 6.73, 13.57], [7.17, -1.96, 14.06], [5.05, 1.0, 14.43], [2.53, 5.44, 14.43], [7.59, 5.35, 14.65], [3.98, 5.72, 15.12], [1.48, 1.15, 15.26], [6.51, 1.32, 15.09], [4.02, 0.62, 15.62], [1.44, 5.05, 15.57], [6.47, 4.9, 15.73], [5.01, 5.31, 16.31], [2.6, 0.84, 16.37], [7.58, 0.95, 16.25], [4.46, 4.0, 17.05], [2.16, 8.26, 17.13], [7.09, -0.38, 17.02], [2.66, 2.1, 17.37], [7.69, 2.2, 17.26], [5.15, 6.58, 17.3], [3.52, 3.24, 18.11], [1.03, 7.61, 18.1], [6.08, -1.1, 18.06], [2.51, 4.32, 18.77], [7.65, 4.38, 18.7], [5.1, 0.0, 18.72], [4.46, 2.54, 19.22], [1.83, 6.84, 19.26], [6.97, -1.85, 19.17], [4.93, 1.14, 19.86], [2.37, 5.47, 19.9], [7.45, 5.52, 19.84], [3.82, 5.75, 20.54], [1.3, 1.39, 20.55], [6.37, 1.38, 20.54], [3.82, 0.64, 20.92], [1.3, 4.97, 20.99], [6.34, 5.03, 20.9], [6.08, 3.31, 13.36], [3.59, 7.67, 13.26], [1.12, 3.27, 13.47], [6.45, 7.1, 10.51]]}, "run_times": ["search for forms and paths on the learned potential PET-MAD, 14 runs (108 to 139 atoms): 2 to 273 s each on 8 vCPUs (AMD EPYC, Intel Xeon).", "search for forms and paths on the learned potential PET-MAD (139 atoms): 1,236 s on 16 vCPUs (Intel Xeon).", "force constants on the learned potential PET-MAD, from which DFT's optimiser starts, 9 runs (138 to 139 atoms): 36 to 102 s each on 8 vCPUs (AMD EPYC, Intel Xeon).", "r²SCAN relaxations of forms, paths and saddles in the DFT code, 10 runs (138 to 139 atoms): 9 to 94 s each on one H100.", "r²SCAN single point, with a search for lower electronic states, in the DFT code, 2 runs (108 to 138 atoms): 441 to 917 s each on 16 vCPUs (AMD EPYC, Intel Xeon 6975P-C).", "PBEsol stresses of the perfect crystal, for its lattice, in the DFT code (1 atoms): 4 s on 16 vCPUs (AMD EPYC).", "PBEsol single point, with a search for lower electronic states, in the DFT code, 2 runs (108 to 138 atoms): 281 to 523 s each on 16 vCPUs (AMD EPYC).", "RPBE stresses of the perfect crystal, for its lattice, in the DFT code (1 atoms): 5 s on 16 vCPUs (AMD EPYC).", "RPBE single point, with a search for lower electronic states, in the DFT code, 2 runs (108 to 138 atoms): 298 to 711 s each on 16 vCPUs (AMD EPYC, AMD EPYC 9755).", "r²SCAN relaxations of forms, paths and saddles in the DFT code, 5 runs (108 to 139 atoms): 269 to 2,656 s each on 8 vCPUs (AMD EPYC 9755).", "r²SCAN single point, with a search for lower electronic states, in the DFT code, 9 runs (108 to 139 atoms): 37 to 57 s each on one H100.", "PBEsol single point, with a search for lower electronic states, in the DFT code, 6 runs (108 to 139 atoms): 24 to 35 s each on one H100.", "RPBE single point, with a search for lower electronic states, in the DFT code, 6 runs (108 to 139 atoms): 25 to 37 s each on one H100.", "r²SCAN single point, with a search for lower electronic states, in the DFT code (138 atoms): 46 s on one H200.", "PBEsol single point, with a search for lower electronic states, in the DFT code (138 atoms): 27 s on one H200.", "RPBE single point, with a search for lower electronic states, in the DFT code (138 atoms): 26 s on one H200."]}